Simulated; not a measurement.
{"series": "Ti clusters on Mo(110)", "what_changes": "the number of atoms", "about": "These values are gathered from the members' own records, and the series may have further members that aren't given here. A pair of members is compared in the methods that have both. The methods disagree on it if two put it in opposite orders, each by more than any stated margin, and it's otherwise too close to tell if one is within that margin. Signs are counted likewise. A percentage is null where the mean size is within the margin. Agreement between methods doesn't show that they're right.", "quantities": [{"quantity": "binding of the last atom, against a lone adatom, in eV", "methods_and_checks": ["Slab DFT in our DFT code, on the lowest flat and heaped clusters that a search with learned potentials and DFT found. Each semilocal method relaxed those, and any hybrid's or VASP's values are single points. A positive binding is a gain. One that breaks or much stretches a bond of the slab counts as reacted, and is used only where no other was found, or where most clusters react. A cluster is heaped if an atom sits on top of others, or stands over 1.2 Å above one and clearly further from the slab, so an upright one counts. Any other is called flat, and can be tilted, puckered or even three-dimensional. Either may be a saddle. This method missed our own marks against measurements. In r²SCAN+rVV10, dimers' binding on metals had a median error of 47% (0.09 eV; always guessing the measured median gives 34%), too strong in 6 of 14, with the right sign in 10 of 11 changes over 0.1 eV. Lone atoms' binding, nearly all on metals, had a median error of 26% (0.53 eV; always guessing the measured median gives 15%), too strong in 21 of 26, with the right sign in 48 of 62 changes over 0.1 eV. Whether the flat cluster of six is the lower gave the observed wetting in 50 of 59 pairs, and wrongly said 'wets' in 9 and 'does not wet' in 0, while guessing that metals alone are wetted gets 50. No nitride, silica or passivated face was among these. The search can miss a form's lowest cluster, and the slab, its mesh or a sheet's cell can be too small. A search of twice the effort from another seed, on 25 random pairs whose surface mostly stays intact, ended over 0.1 eV lower for 8 of 129 structures and as much higher for 1 (by at most 1.2 eV, or 11% of that one's binding against free atoms). It found 6 forms that the first hadn't, and missed 3. With a denser mesh (and a metal one layer thicker) or a wider sheet, the binding per atom of 12 clusters of four against free atoms moved by at most 0.09 eV (2%). Heaped less flat moved by at most 0.11 eV (10% of its mean size), but for one case whose new search missed the lowest heap, by 2.0 eV."], "members": [{"member": "2 atoms", "r²SCAN+rVV10": 0.13, "RPBE": 0.28, "PBEsol": 0.39}, {"member": "3 atoms", "r²SCAN+rVV10": 0.42, "RPBE": 0.47, "PBEsol": 0.57}, {"member": "4 atoms", "r²SCAN+rVV10": 0.52, "RPBE": 0.62, "PBEsol": 0.74}, {"member": "5 atoms", "r²SCAN+rVV10": 0.29, "RPBE": 0.32, "PBEsol": 0.4}, {"member": "6 atoms", "r²SCAN+rVV10": 0.39, "RPBE": 0.43, "PBEsol": 0.53}], "agreement": {"margin": 0.05, "all methods": {"on_each_member's_sign": {"agree": 5, "disagree": 0}, "on_each_pair's_order": {"agree": 8, "disagree": 0, "too_close_to_tell": 2}}, "RPBE against r²SCAN+rVV10": {"on_each_member's_sign": {"agree": 5, "disagree": 0}, "on_each_pair's_order": {"agree": 8, "disagree": 0, "too_close_to_tell": 2}, "mean_difference": 0.074, "mean_absolute_difference_as_percent_of_the_mean_size": 21.1, "mean_absolute_difference_in_changes_between_members_as_percent_of_their_mean_size": 33.0}, "PBEsol against r²SCAN+rVV10": {"on_each_member's_sign": {"agree": 5, "disagree": 0}, "on_each_pair's_order": {"agree": 8, "disagree": 0, "too_close_to_tell": 2}, "mean_difference": 0.176, "mean_absolute_difference_as_percent_of_the_mean_size": 50.3, "mean_absolute_difference_in_changes_between_members_as_percent_of_their_mean_size": 41.8}}}, {"quantity": "energy per atom over the bulk metal, in eV", "methods_and_checks": ["Slab DFT in our DFT code, on the lowest flat and heaped clusters that a search with learned potentials and DFT found. Each semilocal method relaxed those, and any hybrid's or VASP's values are single points. A positive binding is a gain. One that breaks or much stretches a bond of the slab counts as reacted, and is used only where no other was found, or where most clusters react. A cluster is heaped if an atom sits on top of others, or stands over 1.2 Å above one and clearly further from the slab, so an upright one counts. Any other is called flat, and can be tilted, puckered or even three-dimensional. Either may be a saddle. This method missed our own marks against measurements. In r²SCAN+rVV10, dimers' binding on metals had a median error of 47% (0.09 eV; always guessing the measured median gives 34%), too strong in 6 of 14, with the right sign in 10 of 11 changes over 0.1 eV. Lone atoms' binding, nearly all on metals, had a median error of 26% (0.53 eV; always guessing the measured median gives 15%), too strong in 21 of 26, with the right sign in 48 of 62 changes over 0.1 eV. Whether the flat cluster of six is the lower gave the observed wetting in 50 of 59 pairs, and wrongly said 'wets' in 9 and 'does not wet' in 0, while guessing that metals alone are wetted gets 50. No nitride, silica or passivated face was among these. The search can miss a form's lowest cluster, and the slab, its mesh or a sheet's cell can be too small. A search of twice the effort from another seed, on 25 random pairs whose surface mostly stays intact, ended over 0.1 eV lower for 8 of 129 structures and as much higher for 1 (by at most 1.2 eV, or 11% of that one's binding against free atoms). It found 6 forms that the first hadn't, and missed 3. With a denser mesh (and a metal one layer thicker) or a wider sheet, the binding per atom of 12 clusters of four against free atoms moved by at most 0.09 eV (2%). Heaped less flat moved by at most 0.11 eV (10% of its mean size), but for one case whose new search missed the lowest heap, by 2.0 eV."], "members": [{"member": "2 atoms", "r²SCAN+rVV10": -0.03, "RPBE": 0.0, "PBEsol": -0.02}, {"member": "3 atoms", "r²SCAN+rVV10": -0.15, "RPBE": -0.11, "PBEsol": -0.14}, {"member": "4 atoms", "r²SCAN+rVV10": -0.24, "RPBE": -0.21, "PBEsol": -0.25}, {"member": "5 atoms", "r²SCAN+rVV10": -0.24, "RPBE": -0.2, "PBEsol": -0.24}, {"member": "6 atoms", "r²SCAN+rVV10": -0.26, "RPBE": -0.22, "PBEsol": -0.26}], "agreement": {"margin": 0.04, "all methods": {"on_each_member's_sign": {"agree": 4, "disagree": 0, "too_close_to_tell": 1}, "on_each_pair's_order": {"agree": 7, "disagree": 0, "too_close_to_tell": 3}}, "RPBE against r²SCAN+rVV10": {"on_each_member's_sign": {"agree": 4, "disagree": 0, "too_close_to_tell": 1}, "on_each_pair's_order": {"agree": 7, "disagree": 0, "too_close_to_tell": 3}, "mean_difference": 0.036, "mean_absolute_difference_as_percent_of_the_mean_size": 19.6, "mean_absolute_difference_in_changes_between_members_as_percent_of_their_mean_size": 5.5}, "PBEsol against r²SCAN+rVV10": {"on_each_member's_sign": {"agree": 4, "disagree": 0, "too_close_to_tell": 1}, "on_each_pair's_order": {"agree": 7, "disagree": 0, "too_close_to_tell": 3}, "mean_difference": 0.002, "mean_absolute_difference_as_percent_of_the_mean_size": 3.3, "mean_absolute_difference_in_changes_between_members_as_percent_of_their_mean_size": 9.1}}}, {"quantity": "heaped less flat, for the whole cluster (positive if flat is lower), in eV", "methods_and_checks": ["Slab DFT in our DFT code, on the lowest flat and heaped clusters that a search with learned potentials and DFT found. Each semilocal method relaxed those, and any hybrid's or VASP's values are single points. A positive binding is a gain. One that breaks or much stretches a bond of the slab counts as reacted, and is used only where no other was found, or where most clusters react. A cluster is heaped if an atom sits on top of others, or stands over 1.2 Å above one and clearly further from the slab, so an upright one counts. Any other is called flat, and can be tilted, puckered or even three-dimensional. Either may be a saddle. This method missed our own marks against measurements. In r²SCAN+rVV10, dimers' binding on metals had a median error of 47% (0.09 eV; always guessing the measured median gives 34%), too strong in 6 of 14, with the right sign in 10 of 11 changes over 0.1 eV. Lone atoms' binding, nearly all on metals, had a median error of 26% (0.53 eV; always guessing the measured median gives 15%), too strong in 21 of 26, with the right sign in 48 of 62 changes over 0.1 eV. Whether the flat cluster of six is the lower gave the observed wetting in 50 of 59 pairs, and wrongly said 'wets' in 9 and 'does not wet' in 0, while guessing that metals alone are wetted gets 50. No nitride, silica or passivated face was among these. The search can miss a form's lowest cluster, and the slab, its mesh or a sheet's cell can be too small. A search of twice the effort from another seed, on 25 random pairs whose surface mostly stays intact, ended over 0.1 eV lower for 8 of 129 structures and as much higher for 1 (by at most 1.2 eV, or 11% of that one's binding against free atoms). It found 6 forms that the first hadn't, and missed 3. With a denser mesh (and a metal one layer thicker) or a wider sheet, the binding per atom of 12 clusters of four against free atoms moved by at most 0.09 eV (2%). Heaped less flat moved by at most 0.11 eV (10% of its mean size), but for one case whose new search missed the lowest heap, by 2.0 eV."], "members": [{"member": "4 atoms", "r²SCAN+rVV10": 2.89, "RPBE": 2.7, "PBEsol": 3.18}, {"member": "5 atoms", "r²SCAN+rVV10": 1.76, "RPBE": 1.65, "PBEsol": 1.72}, {"member": "6 atoms", "r²SCAN+rVV10": 1.88, "RPBE": 1.81, "PBEsol": 1.88}], "agreement": {"margin": 0.05, "all methods": {"on_each_member's_sign": {"agree": 3, "disagree": 0}, "on_each_pair's_order": {"agree": 3, "disagree": 0}}, "RPBE against r²SCAN+rVV10": {"on_each_member's_sign": {"agree": 3, "disagree": 0}, "on_each_pair's_order": {"agree": 3, "disagree": 0}, "mean_difference": -0.123, "mean_absolute_difference_as_percent_of_the_mean_size": 5.7, "mean_absolute_difference_in_changes_between_members_as_percent_of_their_mean_size": 10.6}, "PBEsol against r²SCAN+rVV10": {"on_each_member's_sign": {"agree": 3, "disagree": 0}, "on_each_pair's_order": {"agree": 3, "disagree": 0}, "mean_difference": 0.0833, "mean_absolute_difference_as_percent_of_the_mean_size": 5.1, "mean_absolute_difference_in_changes_between_members_as_percent_of_their_mean_size": 29.2}}}]}